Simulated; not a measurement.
{"property": "nucleation of a metal on a surface: a small cluster, flat against heaped", "metal": "Zn", "atoms": 3, "substrate": "bare β-Mo₂N(001)", "series": ["Zn clusters on bare β-Mo₂N(001), by the number of atoms", "Clusters of 3 atoms on bare β-Mo₂N(001), by the metal", "Clusters of 3 Zn atoms, by the substrate"], "slab": "The slab was cut from the bulk crystal, with 4 atomic layers. The lowest 2 are held at the bulk's places. Its cell has 96 atoms. In r²SCAN+rVV10 this slab is slightly lower with weak magnetic moments, which may be an artefact of the functional.", "method": "Plane-wave PAW DFT, with a dipole correction, a 3×3 k-mesh and 0.15 eV of Gaussian smearing, from which the energies are extrapolated to none. PBEsol (cutoff 510 eV) chose the structures. r²SCAN+rVV10 (510 eV) and RPBE (510 eV) relaxed those again wherever they give a value, with no wider search. All are on r²SCAN+rVV10's lattice. In the DFT code each final energy had a search for lower electronic states with collinear spins, which doesn't try every magnetic order. There is no spin–orbit, zero-point or thermal term, and no vibrations were calculated. The free atom is in each method's lowest state, which needn't be the real atom's.", "search": "The learned potentials PET-MAD-S v1.6.0 and PET-OMat-S v1.0.0 (with D3) and a third one relaxed 370 random, grown and altered starts, and any that split or came within 4.3 Å of its periodic image was dropped. PBEsol at 450 eV on a 2×2 k-mesh shifted off Γ began to relax 10 of their low structures, and went on with 5, of which 3 had the full settings. A potential also chose some of the relaxations' steps, but every structure here ends on DFT's own forces (at most 0.06 eV/Å, or 0.08 in the other relaxed methods).", "definitions": "A cluster is heaped if an atom sits on top of others, or stands over 1.2 Å above one and clearly further from the slab, so an upright one counts. Any other is called flat, and can be tilted, puckered or even three-dimensional. Either may be a saddle. One under which a bond of the slab has parted counts apart, as reacted. Reactions, alloying and defects weren't searched for. But for their difference, the energies are of the lower of flat and heaped, and a positive binding is a gain.", "known_errors": "This method missed our own marks against measurements. In r²SCAN+rVV10, dimers' binding on metals had a median error of 47% (0.09 eV; always guessing the measured median gives 34%), too strong in 6 of 14, with the right sign in 10 of 11 changes over 0.1 eV. Lone atoms' binding, nearly all on metals, had a median error of 26% (0.53 eV; always guessing the measured median gives 15%), too strong in 21 of 26, with the right sign in 48 of 62 changes over 0.1 eV. Whether the flat cluster of six is the lower gave the observed wetting in 50 of 59 pairs, and wrongly said 'wets' in 9 and 'does not wet' in 0, while guessing that metals alone are wetted gets 50. No nitride, silica or passivated face was among these. A search of twice the effort from another seed, on 25 random pairs of this sort, ended over 0.1 eV lower for 8 of 129 structures and as much higher for 1 (by at most 1.2 eV, or 11% of that one's binding against free atoms). It found 6 forms that the first hadn't, and missed 3. With a denser mesh (and a metal one layer thicker) or a wider sheet, the binding per atom of 12 clusters of four against free atoms moved by at most 0.09 eV (2%). Heaped less flat moved by at most 0.11 eV (10% of its mean size), but for one case whose new search missed the lowest heap, by 2.0 eV.", "doubts": ["Some of these results are doubtful; see the notes after them."], "energies_eV": {"heaped less flat, for the whole cluster (positive if flat is lower)": {"PBEsol": 1.55, "RPBE": 0.95}, "binding per atom, against lone adatoms": {"PBEsol": -0.04, "r²SCAN+rVV10": 0.01, "RPBE": 0.0}, "binding of the last atom, against a lone adatom": {"PBEsol": 0.4, "r²SCAN+rVV10": 0.42, "RPBE": 0.37}, "energy per atom over the bulk metal": {"PBEsol": -0.16, "r²SCAN+rVV10": -0.12, "RPBE": -0.09}, "binding per atom, against free atoms": {"PBEsol": 1.74, "r²SCAN+rVV10": 1.81, "RPBE": 0.83}}, "agreement_on_the_sign": {"heaped less flat, for the whole cluster (positive if flat is lower)": "all 2 methods agree", "binding per atom, against lone adatoms": "too close to tell, as a value is within 0.04 eV of zero"}, "changes_of_form": ["In r²SCAN+rVV10 the heaped cluster became flat."], "structures_in_PBEsol": {"surface_cell_ang": [[12.01, 0.0], [0.0, 12.01]], "flat": {"shape": "planar", "raised_atoms": 0, "distances_between_neighbours_ang": [2.75, 2.76], "each_atom's_nearest_in_the_slab_ang": ["Mo 2.62, Mo 2.66, Mo 2.69, Mo 2.74", "N 2.08", "Mo 2.62, Mo 2.66, Mo 2.69, Mo 2.74"], "heights_over_the_clean_slab's_highest_atom_but_H_ang": [1.35, 1.72, 1.35], "largest_move_of_a_slab_atom_but_H_ang": 0.35, "bader_charge_e": -0.17, "atoms'_Hirshfeld_moments_muB": [0.0, 0.0, 0.0], "moment_of_the_cell_muB": 0.0, "work_function_eV": 4.16, "binding_within_the_cluster_lifted_off_and_frozen_eV": 0.36, "binding_of_that_frozen_cluster_to_the_slab_eV": 4.86, "distance_to_its_periodic_image_ang": 9.3, "atoms_from_its_middle_ang": ["Zn -1.03 1.88 -0.12", "Zn -0.85 -0.85 0.25", "Zn 1.87 -1.03 -0.12"], "nearest_slab_atoms_ang": ["N -1.02 -1.02 -1.82", "Mo 0.58 0.58 -1.74", "Mo 0.47 -2.51 -1.82", "Mo -2.51 0.47 -1.82", "Mo 3.46 -2.49 -1.73", "Mo -2.49 3.46 -1.73", "Mo 3.48 0.44 -1.79", "Mo 0.44 3.48 -1.79", "Mo -2.56 -2.56 -1.74", "N -4.07 2.01 -1.51", "N 2.01 -4.07 -1.51", "N 2.06 2.07 -1.52"]}, "heaped": {"shape": "planar", "raised_atoms": 1, "distances_between_neighbours_ang": [2.48, 2.67, 2.76], "each_atom's_nearest_in_the_slab_ang": ["Mo 4.29", "N 2.11", "Mo 2.67, Mo 2.69, Mo 2.72, Mo 2.72"], "heights_over_the_clean_slab's_highest_atom_but_H_ang": [3.69, 1.77, 1.39], "largest_move_of_a_slab_atom_but_H_ang": 0.33, "bader_charge_e": -0.07, "atoms'_Hirshfeld_moments_muB": [0.0, 0.0, 0.0], "moment_of_the_cell_muB": 0.0, "work_function_eV": 4.11, "binding_within_the_cluster_lifted_off_and_frozen_eV": 0.52, "binding_of_that_frozen_cluster_to_the_slab_eV": 3.15, "distance_to_its_periodic_image_ang": 9.3, "atoms_from_its_middle_ang": ["Zn -0.16 0.32 1.41", "Zn 0.09 -1.52 -0.51", "Zn 0.07 1.21 -0.89"], "nearest_slab_atoms_ang": ["N 0.07 -1.74 -2.61", "Mo 1.65 -0.18 -2.54", "Mo -1.42 2.74 -2.53", "Mo 1.53 2.75 -2.59", "Mo -1.43 -0.23 -2.65", "Mo 1.55 -3.22 -2.63", "Mo -1.48 -3.26 -2.54", "N 3.14 1.29 -2.29", "N -2.99 1.29 -2.32"]}}, "lone_adatom": {"binding_against_the_free_atom_eV": {"PBEsol": 1.78, "r²SCAN+rVV10": 1.8, "RPBE": 0.83}, "in_PBEsol": {"each_atom's_nearest_in_the_slab_ang": ["Mo 2.65, Mo 2.65, Mo 2.66, Mo 2.66"], "heights_over_the_clean_slab's_highest_atom_but_H_ang": [1.3], "largest_move_of_a_slab_atom_but_H_ang": 0.07, "bader_charge_e": -0.14, "atoms'_Hirshfeld_moments_muB": [0.0], "moment_of_the_cell_muB": 0.0, "work_function_eV": 4.04}}, "free_atom's_unpaired_electrons": {"PBEsol": 0.0, "r²SCAN+rVV10": 0.0, "RPBE": 0.0}, "bulk_metal_cohesive_energy_eV": {"PBEsol": 1.58, "r²SCAN+rVV10": 1.69, "RPBE": 0.74}, "clean_slab_in_PBEsol": {"work_function_eV": 3.91}, "other_runs": "Those of the lone adatom, the clean slab and the other references are in this pair's record of two atoms, and each smaller cluster's in its own.", "notes_on_the_results": {"doubts": ["The clean slab is magnetic in r²SCAN+rVV10, which may be an artefact, and the energies there include whatever of that magnetism the metal quenches."]}, "run_times": ["relaxations with a learned potential, and not DFT, 3 runs (99 atoms): 1 to 10 s each on one shared H100.", "search for a cluster's structures on the learned potential PET-MAD-S v1.6.0 (99 atoms): 433 s on 8 vCPUs (Intel Xeon).", "search for a cluster's structures on the learned potential PET-OMat-S v1.0.0 (99 atoms): 400 s on 8 vCPUs (AMD EPYC).", "PBEsol points of a first look at a cluster, in the DFT code, 4 runs (99 atoms): 10 to 17 s each on one H100.", "PBEsol points of a first look at a cluster (first steps chosen on PET-MAD-S v1.6.0, corrected to them), in the DFT code, 3 runs (99 atoms): 19 to 29 s each on one H100.", "PBEsol points of a first look at a cluster (first steps chosen on PET-OMat-S v1.0.0, corrected to them), in the DFT code, 3 runs (99 atoms): 16 to 26 s each on one H100.", "PBEsol points that relax a cluster (first steps chosen on PET-OMat-S v1.0.0, corrected to them), in the DFT code, 2 runs (99 atoms): 21 to 23 s each on one H100.", "PBEsol points that relax a cluster, in the DFT code, 3 runs (99 atoms): 9 to 14 s each on one H100.", "PBEsol points that relax a cluster, with the search for lower states, in the DFT code, 3 runs (99 atoms): 33 to 35 s each on one H100.", "r²SCAN+rVV10 points that relax a cluster, with the search for lower states, in the DFT code, 3 runs (99 atoms): 72 to 194 s each on one H100.", "RPBE points that relax a cluster, with the search for lower states, in the DFT code, 2 runs (99 atoms): 43 to 45 s each on one H100.", "PBEsol single points of a cluster lifted off its slab, with the search for lower states, in the DFT code, 2 runs (3 atoms): 8 to 10 s each on one H100."]}